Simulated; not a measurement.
{"formula": "Ba4CuInS6", "space_group": "P2_1/c", "property": "orbital make-up of the electronic states", "method": {"name": "r²SCAN+rVV10, with Löwdin's projections of the states", "program": "our DFT code", "known_error": "In our tests on 61 crystals, our DFT code and VASP agreed within 0.05 eV on a centre and 1 point on a share nine times in ten, but another choice of orbitals often changes a share by 10 to 60% of itself, and typically moves a centre by 0.1 eV, or by 0.3 for an early metal's d and 0.7 for a metal's p."}, "notes": ["Our DFT code projects the states on free atoms' orbitals, made orthogonal by Löwdin's method, and our own script averages over energy, so counts and shares are approximate.", "A shell's centre is the mean energy of the middle 80% of its filled states, over all its element's atoms, and its marks are the means around their 10% and 90% points. Its count includes its share of the bonds, so a formally empty shell has one too.", "Energies are from the valence-band top, and states are counted down to −12 eV, or −17 for Ba 5p, In 5s, In 5p and S 3p. A shell may have gaps between its marks, so its centre is a mean and needn't be a level. Weight in a distant band can pull a mark far out, and the centre too.", "The shares of the highest filled and the lowest empty state are means over any states that are degenerate with them. Those within 0.3 eV can differ, since a flatter band nearby can outweigh that state.", "The rest of the states lies in shells that aren't named, such as most elements' outer s, or in no orbital, as between the atoms. Most metals' empty p shells aren't projected on, so their neighbours' counts and shares take in part of that weight.", "The empty d shell of Ba is projected on for the shares, and not for the counts.", "The d shell of Ba is wide enough to take in part of the neighbours' states, so its weight in the filled states can be too high.", "These states are calculated without spin–orbit coupling, which would split Ba 5p and In 5p.", "The remaining notes are on the crystal's structure and ground state.", "r²SCAN+rVV10 puts Cu's and Ag's filled d levels too high, so such a compound's gap is typically 0.6 to 1.1 eV too narrow, and can close."], "values": {"filled_shells": {"Ba 5p": {"electrons_per_atom": 6.0, "centre_eV": -12.68, "lower_mark_eV": -13.5, "upper_mark_eV": -11.5}, "Cu 3d": {"electrons_per_atom": 9.8, "centre_eV": -1.45, "lower_mark_eV": -2.9, "upper_mark_eV": -0.3}, "In 5s": {"electrons_per_atom": 1.0, "centre_eV": -7.29, "lower_mark_eV": -13.7, "upper_mark_eV": -5.5}, "In 5p": {"electrons_per_atom": 1.7, "centre_eV": null, "lower_mark_eV": null, "upper_mark_eV": -2.8}, "S 3p": {"electrons_per_atom": 5.2, "centre_eV": -2.41, "lower_mark_eV": -4.2, "upper_mark_eV": -1.0}}, "shares_within_0.3_eV_of_the_valence_band_top_percent": {"Cu 3d": 46, "S 3p": 45, "Ba 5d": 6, "the rest": 3}, "shares_within_0.3_eV_of_the_conduction_band_bottom_percent": {"Ba 5d": 49, "S 3p": 14, "In 5s": 12, "In 5p": 6, "Cu 3d": 1, "the rest": 18}, "shares_of_the_highest_filled_state_percent": {"S 3p": 50, "Cu 3d": 42, "Ba 5d": 5, "the rest": 3}, "shares_of_the_lowest_empty_state_percent": {"Ba 5d": 73, "S 3p": 7, "In 5p": 6, "In 5s": 4, "Cu 3d": 2, "the rest": 9}}, "structure": {"cell": {"a": 8.782, "b": 8.787, "c": 17.661, "beta": 105.22}, "sites": [["Ba", "4e", 0.0921, 0.2486, 0.4562], ["Ba", "4e", 0.2146, 0.0835, 0.711], ["Ba", "4e", 0.2597, 0.5663, 0.7834], ["Ba", "4e", 0.3914, 0.74, 0.0402], ["Cu", "4e", 0.1102, 0.6593, 0.3596], ["In", "4e", 0.4481, 0.1228, 0.1324], ["S", "4e", 0.005, 0.1864, 0.2725], ["S", "4e", 0.0921, 0.6246, 0.9287], ["S", "4e", 0.1889, -0.0012, 0.0986], ["S", "4e", 0.3227, 0.4975, 0.3999], ["S", "4e", 0.4099, 0.1236, 0.5708], ["S", "4e", 0.4812, 0.6872, 0.2263]], "relaxed_in": "r²SCAN+rVV10", "starting_structure": "a guess, made by putting other elements into another crystal's structure, and relaxing or resizing it with learned potentials"}, "ground_state": {"method": "r²SCAN+rVV10", "program": "our DFT code", "energy_above_hull_meV_per_atom": 0, "magnetic_order": "none"}, "notes_on_the_results": {"notes": ["Part of In 5p lies far down, among the s bands, which pull its lower mark down to −13.4 eV, and can pull its centre too, which comes out at −6.63 eV, so neither is given as a value.", "The highest energy at which Ba 5p holds most of the states is −12.09 eV, with no empty range between that and the next filled states."]}, "run_times": {"this_property": ["Our DFT code, r²SCAN+rVV10 single point with density of states, 2 runs (48 atoms, 3×3×3 k-mesh, 196-point k-mesh for the density of states): 4.9 to 5.2 min each on 16 vCPUs (AMD EPYC).", "Of these, the runs added for the analysis of the shells (methods run: r²SCAN+rVV10) used 84 vCPU-minutes.", "Of these, the runs added for the analysis of the band edges (methods run: r²SCAN+rVV10) used 78 vCPU-minutes.", "A calculation may also rest on runs that weren't added for it."]}}